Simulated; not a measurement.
{"reaction": "AlH(CH3)2 + HCl → Al(CH3)2Cl + H2", "what": "Protolysis in the gas: the Cl of HCl takes the place of H on Al, and that leaves with its H.", "about": "One reaction of two uncharged molecules in the gas. The first is a precursor for atomic layer or chemical vapour deposition, a fragment of one or the product of its earlier exchanges, and the other a co-reactant, etchant, by-product or radical that it may meet. Such reactions run where doses overlap, and are only analogues of those on a surface. The reaction was listed by rule, so the same pair may react faster in another way, and its molecules may never have been made. Each is taken as a monomer, though some, such as BH3 and many of Al's, dimerise. Formulas show which atoms are joined, and no multiple bonds.", "method": {"program": "PySCF 2.15.1, in Gaussian basis sets with density fitting. Elements beyond Kr have scalar-relativistic core potentials, and lighter ones no relativity.", "search": "The learned potential OrbMol-v2 searched each molecule's shapes, conformers and spins. It sought the path from random guesses with the bonds half made, and by drawing the free molecules together, and followed each saddle down on both sides. Isomers of one complex are taken to interconvert freely.", "structures": "The lowest few forms of each molecule and the lowest path's saddles were relaxed in ωB97X-D3(BJ), in def2-TZVP with def2-SVP on C and H. So were that path's intermediates, and the reactants' complex and the deepest one where the potential binds them by over 34 kJ/mol, in one whole spin. That functional also gave the harmonic vibrations (by finite differences), the dipoles, the Mayer bond orders and the Hirshfeld charges, whose free atoms are spherical, spin-restricted Hartree–Fock ones.", "energies": "Single points on those structures in def2-TZVPD, with no counterpoise correction. ωB97M-V is the main method, and each molecule has the spin that is lowest in it. Open shells are unrestricted, and so is a singlet saddle, pair's complex or molecule with a partly filled d shell, where ωB97X-D3(BJ) finds that lower. Those states were tested for stability only in that functional, from which the others start. The d⁰ molecules of Cr, Ru and Os were tested too, unless a doubt says otherwise, but are taken as open shells only where all four functionals prefer that by 8 kJ/mol or more, since exact exchange favours it. Other singlet molecules are restricted and untested. r²SCAN has no exact exchange, and usually puts barriers too low. Spin–orbit coupling is left out, but for the levels of free O, OH and halogen atoms, which are from separate first-order PBE0 runs in our DFT code.", "CCSD(T)": "On restricted Hartree–Fock orbitals with a frozen core, in def2-TZVPP, plus MP2's change on going to def2-QZVPP. It isn't extrapolated to a complete basis. Transition metals' outer s and p shells, and the d shells of Ga to Br and In to I, are correlated in these valence bases with no counterpoise correction, which overbinds their saddles and complexes (by up to 26 kJ/mol, or 39%, in a few tests in MP2).", "thermal_terms": "Ideal gases at 1 bar, of rigid rotors with unscaled harmonic vibrations, each in one conformer. The entropy of modes under about 100 cm⁻¹ is damped by Grimme's formula. All the methods share these terms.", "rates": "Transition-state theory from the free reactants over each saddle, with Eckart's tunnelling. That is in series with their meeting, as hard spheres 5 Å across, and with the products' parting, by detailed balance with such a meeting (or for a single product, with its falling apart at kT/h). They're forward rates, in the limit of high pressure, with any complex in a steady state. An error of 10 kJ/mol changes one eightfold at 300 °C. The shared entropies' error can be tenfold too, and isn't in the spread."}, "known_errors": ["Against measurements on small molecules, ωB97M-V missed three of our five marks. Its reaction enthalpies are off by 7 kJ/mol on average (8%) in 27 cases with no transition metal, which passed, and by 20 (24%) in 14 with one, which missed. Its 16 rates of abstraction are off threefold on average, which passed. Its 12 other rates are off twentyfold, and their changes between like cases by 106%, which missed. The worst are its only two of transition metals: Ti(NMe2)4 with NH3 is ten million times too slow, for no known reason, and Fe(CO)4 with H2, which changes spin, 20,000 times too fast. Its 20 activation energies are off by 7 kJ/mol (42%), which missed. In that order CCSD(T), which lacks that Ti case, is off by 6%, 16%, elevenfold, eightfold and 21%. Four more cases have no calculated rate. Nearly all the rates are of silanes and germanes, and none is of Mo, W, Ru, Rh or Ir, nor of an exchange between centres, a silylation, an addition to an oxo or a transfer of O.", "In 47 random cases with a rate, most of them small, a separate search from other random starts gave one over ten times higher in 1 (2%), by 300,000 times, and over ten times lower in 2.", "DFT refines only the potential's lowest saddle for a stage, unless that fails. "], "molecules": {"AlH(CH3)2": {"spin": "singlet", "reacting_bonds": ["Al–H 1.59 Å, order 0.94"], "charges_e": ["Al +0.55"], "dipole_D": 0.75, "symmetry_number": 2}, "HCl": {"spin": "singlet", "reacting_bonds": ["H–Cl 1.28 Å, order 0.99"], "dipole_D": 1.26, "symmetry_number": 1}, "Al(CH3)2Cl": {"spin": "singlet", "reacting_bonds": ["Al–Cl 2.11 Å, order 1.14"], "charges_e": ["Al +0.58"], "dipole_D": 2.18, "symmetry_number": 2}, "H2": {"spin": "singlet", "reacting_bonds": ["H–H 0.76 Å, order 1.00"], "dipole_D": 0.0, "symmetry_number": 2}}, "reaction_enthalpy_at_298_K_kJ_mol": {"ωB97M-V": -160.2, "PW6B95-D3(BJ)": -162.4, "PBE0-D3(BJ)": -159.1, "r²SCAN-D4": -168.1, "CCSD(T)": -160.5, "range": "9.0 kJ/mol, 6% of their mean size", "signs": "agree"}, "of_which_zero_point_kJ_mol": -3.4, "reaction_entropy_at_298_K_J_mol_K": -24.2, "ωB97M-V_reaction_free_energy_at_1_bar_kJ_mol": {"100 °C": -151.2, "200 °C": -149.0, "300 °C": -146.9, "400 °C": -145.0}, "paths": [{"whole_spin": "singlet", "tries": 64, "path": "The lowest found. A lower one may exist.", "stages": [{"no_barrier": "On the potential the free reactants can fall together into the products' complex with no barrier. ωB97X-D3(BJ) single points at 19 places on that approach, from +1 to -175 kJ/mol over those molecules in their lowest spins, show none over 4 kJ/mol, though one between two of them wouldn't show, and that functional and basis tend to bind more than ωB97M-V does."}]}], "rates": {"no_saddle": "The methods enter only by the reaction's free energy, so their agreement says nothing of the rate's error.", "°C": [100, 200, 300, 400], "log10_rate_constant_cm3_per_molecule_and_s": {"hard spheres": [-9.3, -9.3, -9.2, -9.2]}, "ωB97M-V_log10_chance_per_collision": [0.0, 0.0, 0.0, 0.0], "ωB97M-V_limited_at_300_°C_by": "the reactants' meeting, so this is only a ceiling, and the need to line up can make the real rate far lower"}, "run_times": ["search over shapes, conformers and spins, with the learned potential OrbMol-v2, 4 runs (2 to 10 atoms): 10 to 28 s each on 4 vCPUs (AMD EPYC, Intel Xeon).", "ωB97X-D3(BJ) relaxations and vibrations, and single points in four functionals, in PySCF, 4 runs (2 to 10 atoms): 8 to 141 s each on 4 vCPUs (AMD EPYC).", "search for a reaction's path, with the learned potential OrbMol-v2 (12 atoms): 180 s on 16 vCPUs (AMD EPYC).", "ωB97X-D3(BJ) single points along a path, in PySCF (12 atoms): 93 s on 4 vCPUs (AMD EPYC).", "CCSD(T) in a triple-zeta basis, and MP2 in that and a quadruple-zeta one, in PySCF, 3 runs (2 to 10 atoms): 4 to 158 s each on 4 vCPUs (AMD EPYC).", "CCSD(T) in a triple-zeta basis, and MP2 in that and a quadruple-zeta one, in PySCF (10 atoms): 167 s on 8 vCPUs (AMD EPYC)."]}